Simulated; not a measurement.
{"material": "Pmmn Cu₃Sn(001) on R-3m RbDyO₂(10-11)", "family": "metals on semiconductors and insulators", "design": {"substrate": "RbDyO2", "film": "Cu3Sn", "fit": 1}, "method": "One abrupt interface between two stoichiometric slabs in vacuum, at 0 K, with the film strained to the substrate. Indices are on the axes of each space group's standard setting. Each crystal was relaxed beforehand in r²SCAN+rVV10 in VASP. The learned potential PET-MAD ranked its faces and endings, and with D3 chose the arrangement, and but for magnetic metals and some other magnets set the film's thinning and inner displacements and each slab's far face, which DFT holds as they are. r²SCAN+rVV10 in our DFT code (PAW, 480 eV, dipole correction) relaxed up to 6 Å on each side of the interface, and the same atoms of each slab alone, for up to three pairs of endings. The values are those of the pair with the highest work of separation less the cost of its two cuts, which is the potential's less what the bare slabs gain in DFT. Band edges are those of the unstrained bulk crystals in HSE06, plus any spin–orbit shift from r²SCAN in VASP, lined up by the atoms' potentials in each slab's middle, and followed to the interface along any field there.", "check_against_measurements": {"summary": "The barriers were compared with published measurements on 249 pairs, whatever face was measured and with a pair's two barriers related by its measured gap, and were 0.45 eV off for electrons and 0.53 for holes (root mean square), with the largest misses on wide gaps. Their differences between two substrates under one metal beat predicting none, though for electrons only narrowly without the gaps of over 5 eV, but those between two metals on one substrate didn't: they were 0.44 eV off against 0.38, though 70% of those measured at 0.2 eV or more had the right sign. The works were compared with those of 62 pairs, mostly from liquid drops on ceramics or glass and then raised by 28% (the median by which the solid metals' calculated surface energies exceed their liquids' measured surface tensions), and were 0.76 J/m² too high on average, most of all on nitrides, SiC and diamond, and their differences were worse than predicting none (1.04 against 0.54 J/m²). The dipole is unchecked. Where two metals' barriers were calculated to differ by 0.65 eV or more, the measured difference was typically a third of that, so a ranking of metals is the calculation's, and may not hold in real contacts. The 25 electron barriers that were calculated at 0.6 eV or less, with 1.5 eV or more for holes, were 0.5 eV too low on average. About a fifth of the library was added after this comparison: most of its magnets, ordered alloys and semimetals, every crystal of over 24 atoms, and those with Pr, Nd or a noble gas. Eleven electron barriers with those metals, seven of them Cr's, were then 0.77 eV off, or 0.43 without Cr on BN, which was 2.2 eV too low. Three more were stopped unfinished.", "properties": {"electron barrier": {"bar": "missed, with an error in a change of substrate of 0.63 eV, against a bar of 0.40 and 1.31 for predicting no change", "least_change_taken_as_resolved": "0.65 eV"}, "hole barrier": {"bar": "missed, with an error in a change of substrate of 0.80 eV, against a bar of 0.40 and 1.71 for predicting no change", "least_change_taken_as_resolved": "0.8 eV"}}, "failed": {"a barrier's change between two metals on one substrate": "an error of 0.44 eV, against a bar of 0.40 and 0.38 for predicting no change", "work of separation": "an error in a change of 1.04 J/m², against a bar of 0.45 and 0.54 for predicting no change"}}, "known_limit": "Against measurements of liquid metals on crystals with a gap, this method's works of separation did worse than predicting no change. They are those of ideal, clean faces, and can be many times the measured ones, above all on diamond, SiC and nitrides. Where our DFT code holds a lanthanide's 4f shell in the core, it uses pslibrary's PAW files with an added f projector. That projector was set by agreement with VASP, so a repeat in VASP isn't wholly independent.", "warnings": ["The 4f electrons of Dy are held in the core, as for a trivalent atom, by pslibrary's PAW files with an added f projector that was set by agreement with VASP.", "Nothing tests how far the two crystals would react in time, or whether this interface could be grown. Other faces, endings or oxygen contents can give very different values."], "caution": "Some of these results are doubtful; see the notes after them.", "substrate": {"formula": "RbDyO2", "space_group": "R-3m", "lattice_lengths_A": [3.466, 3.466, 19.428], "face": "(10-11)", "cells_in_the_ending": 2, "outer_planes_before_relaxing": "Rb, O₂ at 0.7 Å, Dy₂ at 1.5 Å, O₂ at 2.3 Å", "on_the_relaxed_bare_face": "each element's outermost atom lies at a depth of 0.0 Å for Rb, 1.3 Å for O and 2.2 Å for Dy", "hse06_gap_eV": 5.04, "r2scan_rvv10_gap_without_spin_orbit_coupling_eV": 4.04, "spin_orbit_coupling_included": true, "bare_ionisation_energy_eV": 4.0, "bare_electron_affinity_eV": -1.03}, "film": {"formula": "Cu3Sn", "space_group": "Pmmn", "lattice_lengths_A": [4.282, 5.459, 4.757], "face": "(001)", "cells_in_the_ending": 1, "outer_planes_before_relaxing": "CuSn, Cu₂ at 0.9 Å, Cu₂ at 2.4 Å", "on_the_relaxed_bare_face": "each element's outermost atom lies at a depth of 0.0 Å for Sn and 0.5 Å for Cu", "note": "The lattice lengths are the unstrained crystal's, and the bare levels the strained film's.", "bare_work_function_eV": 4.64}, "fit": "2 cells of Cu₃Sn(001) on 2 of RbDyO₂(10-11), with [1-10] along [01-1-1], in 45.4 Å² and 104 atoms; the film is strained by +0.1% and −2.9% in the plane and +1.9% along its normal", "values": {"electron_barrier_eV": 1.97, "hole_barrier_eV": 3.07, "work_of_separation_J_per_m2": 0.67, "shortest_distance_across_A": 2.11, "interface_dipole_eV": 3.7}, "standard_errors": {}, "definitions": {"electron_barrier_eV": "The substrate's conduction edge less the Fermi level.", "hole_barrier_eV": "The Fermi level less the substrate's valence edge.", "work_of_separation_J_per_m2": "The energy to part the interface into two relaxed slabs, with the film still strained.", "shortest_distance_across_A": "The shortest distance between an atom of the substrate and one of the film.", "interface_dipole_eV": "How far joining raises the film's levels against the substrate's, from where a common vacuum level puts them."}, "search": ["the learned potential PET-MAD, with D3's dispersion, relaxed 32 placings, and has a work of separation of 0.70 J/m² for this one", "RbDyO₂(10-11) is made neutral by a partly filled outer plane, and ends, before relaxing and in 2 cells of its face, in Rb, O₂ at 0.7 Å, Dy₂ at 1.5 Å, O₂ at 2.3 Å", "Cu₃Sn ends, before relaxing and in one cell of its face, in CuSn, Cu₂ at 0.9 Å, Cu₂ at 2.4 Å", "the potential has no spin, and was given Y in place of Dy"], "other_endings": [], "bonding": "shortest distance across 2.11 Å (Sn–O, the film's atom first); contacts within 1.17 times their covalent radii and 0.7 Å of both atoms' shortest: Sn–O 2.2 per nm² at 2.11 Å, Cu–Rb 6.6 per nm² at 2.93–3.44 Å, Sn–Rb 2.2 per nm² at 3.57 Å", "structure": {"cell_A": [[-1.733, 6.553, 0.0], [-6.933, 0.0, 0.0], [0.0, 0.0, 50.4]], "symbols": "Rb O O Dy Dy O O Rb Rb O O Dy Dy O O Rb Rb O O Dy Dy O O Rb Rb O O Dy Dy O O Rb Rb O O Dy Dy O O Rb Rb O O Dy Dy O O Rb Rb O O Dy Dy O O Rb Sn Cu Cu Cu Cu Cu Cu Sn Sn Cu Cu Cu Cu Cu Cu Sn Sn Cu Cu Cu Cu Cu Cu Sn Sn Cu Cu Cu Cu Cu Cu Sn Sn Cu Cu Cu Cu Cu Cu Sn Sn Cu Cu Cu Cu Cu Cu Sn", "substrate_atoms": 56, "positions_from_the_learned_potential_A": [[-6.93, 4.53, 6.86], [-5.26, 5.75, 8.55], [-1.67, 5.79, 8.52], [-1.74, 0.2, 9.42], [-5.2, 0.3, 9.5], [-6.96, 1.6, 10.2], [-3.44, 1.59, 10.21], [-5.19, 3.78, 10.58], [-1.74, 3.76, 10.53], [-3.46, 6.02, 11.48], [-6.93, 6.04, 11.52], [-6.94, 0.79, 12.33], [-3.46, 0.79, 12.34], [-5.2, 2.04, 13.15], [-1.73, 2.04, 13.16], [-3.47, 4.26, 13.8], [-6.93, 4.26, 13.8], [-1.73, 6.48, 14.47], [-5.2, 6.48, 14.47], [-5.2, 1.21, 15.28], [-1.73, 1.21, 15.28], [-3.47, 2.5, 16.1], [-6.93, 2.5, 16.1], [-1.73, 4.72, 16.77], [-5.2, 4.72, 16.77], [-5.2, 0.39, 17.44], [-1.73, 0.39, 17.44], [-3.47, 1.67, 18.25], [-6.93, 1.67, 18.25], [-1.73, 2.96, 19.07], [-5.2, 2.96, 19.07], [-6.93, 5.18, 19.73], [-3.47, 5.18, 19.73], [-3.47, 0.85, 20.4], [-6.93, 0.85, 20.4], [-1.73, 2.13, 21.22], [-5.2, 2.13, 21.22], [-6.93, 3.41, 22.03], [-3.47, 3.41, 22.03], [-5.2, 5.64, 22.7], [-1.73, 5.64, 22.7], [-1.72, 1.29, 23.38], [-5.21, 1.31, 23.37], [-6.94, 2.58, 24.17], [-3.46, 2.55, 24.2], [-5.18, 3.84, 25.03], [-1.76, 3.87, 25.03], [-3.37, 6.11, 25.83], [-6.95, 6.14, 25.7], [-6.98, 1.77, 26.31], [-3.44, 1.76, 26.33], [-5.27, 3.03, 27.09], [-1.67, 3.15, 27.13], [-3.55, 4.05, 28.17], [-6.88, 4.33, 27.64], [-5.13, 6.48, 28.49], [-7.12, 3.87, 43.54], [-2.35, 5.51, 43.12], [-0.38, 1.4, 42.56], [-6.93, 6.34, 42.56], [-3.48, 6.36, 41.05], [-1.24, 4.66, 41.05], [-5.82, 5.51, 40.42], [-6.26, 0.6, 40.13], [-7.12, 3.87, 38.65], [-2.36, 5.51, 38.43], [-0.39, 1.4, 37.73], [-6.92, 6.34, 37.73], [-3.45, 6.34, 36.24], [-1.26, 4.67, 36.24], [-5.83, 5.51, 35.58], [-6.26, 0.6, 35.36], [-7.09, 3.92, 33.79], [-2.36, 5.51, 33.67], [-0.42, 1.41, 32.94], [-7.09, 6.46, 32.92], [-3.46, 6.29, 31.47], [-1.31, 4.69, 31.44], [-5.86, 5.45, 31.14], [-6.36, 0.61, 30.38], [-2.79, 0.6, 43.54], [-4.95, 2.23, 43.12], [-4.71, 4.67, 42.56], [-2.6, 3.07, 42.56], [-6.08, 3.09, 41.05], [-3.84, 1.38, 41.05], [-1.49, 2.23, 40.42], [-3.66, 3.87, 40.13], [-2.79, 0.6, 38.65], [-4.96, 2.23, 38.43], [-4.72, 4.67, 37.73], [-2.59, 3.07, 37.73], [-6.05, 3.07, 36.24], [-3.86, 1.4, 36.24], [-1.48, 2.23, 35.52], [-3.65, 3.87, 35.39], [-2.83, 0.56, 33.81], [-4.96, 2.24, 33.68], [-4.61, 4.58, 33.01], [-2.57, 3.06, 33.02], [-5.99, 3.02, 31.42], [-3.9, 1.44, 31.45], [-1.53, 2.23, 30.87], [-3.59, 3.86, 30.3]], "relaxed_positions_A": [[-6.93, 4.53, 6.86], [-5.26, 5.75, 8.55], [-1.67, 5.79, 8.52], [-1.74, 0.2, 9.42], [-5.2, 0.3, 9.5], [-6.96, 1.6, 10.2], [-3.44, 1.59, 10.21], [-5.19, 3.78, 10.58], [-1.74, 3.76, 10.53], [-3.46, 6.02, 11.48], [-6.93, 6.04, 11.52], [-6.94, 0.79, 12.33], [-3.46, 0.79, 12.34], [-5.2, 2.04, 13.15], [-1.73, 2.04, 13.16], [-3.47, 4.26, 13.8], [-6.93, 4.26, 13.8], [-1.73, 6.48, 14.47], [-5.2, 6.48, 14.47], [-5.2, 1.21, 15.28], [-1.73, 1.21, 15.28], [-3.47, 2.5, 16.1], [-6.93, 2.5, 16.1], [-1.73, 4.72, 16.77], [-5.2, 4.72, 16.77], [-5.2, 0.39, 17.44], [-1.73, 0.39, 17.44], [-3.47, 1.67, 18.25], [-6.93, 1.67, 18.25], [-1.73, 2.96, 19.07], [-5.2, 2.96, 19.07], [-6.93, 5.18, 19.73], [-3.47, 5.18, 19.73], [-3.47, 0.85, 20.4], [-6.93, 0.85, 20.4], [-1.73, 2.13, 21.22], [-5.2, 2.13, 21.22], [-6.93, 3.41, 22.03], [-3.47, 3.41, 22.03], [-5.2, 5.64, 22.7], [-1.73, 5.64, 22.7], [-1.72, 1.3, 23.37], [-5.21, 1.32, 23.36], [-6.94, 2.59, 24.16], [-3.46, 2.56, 24.19], [-5.18, 3.84, 25.03], [-1.76, 3.88, 25.03], [-3.38, 6.13, 25.77], [-6.98, 6.14, 25.72], [-6.99, 1.78, 26.28], [-3.43, 1.75, 26.31], [-5.28, 3.0, 27.07], [-1.67, 3.14, 27.1], [-3.55, 4.02, 28.2], [-6.87, 4.31, 27.64], [-5.1, 6.44, 28.45], [-7.12, 3.87, 43.55], [-2.35, 5.51, 43.13], [-0.38, 1.39, 42.57], [-6.93, 6.34, 42.57], [-3.48, 6.36, 41.07], [-1.24, 4.65, 41.06], [-5.82, 5.51, 40.43], [-6.26, 0.59, 40.14], [-7.12, 3.87, 38.66], [-2.35, 5.51, 38.44], [-0.39, 1.4, 37.74], [-6.92, 6.34, 37.74], [-3.45, 6.34, 36.25], [-1.26, 4.67, 36.25], [-5.83, 5.51, 35.64], [-6.26, 0.59, 35.33], [-7.06, 3.93, 33.78], [-2.36, 5.5, 33.65], [-0.43, 1.42, 32.91], [-7.12, 6.48, 32.82], [-3.43, 6.28, 31.45], [-1.31, 4.69, 31.41], [-5.85, 5.43, 31.1], [-6.37, 0.59, 30.25], [-2.79, 0.59, 43.55], [-4.95, 2.23, 43.13], [-4.71, 4.67, 42.57], [-2.6, 3.07, 42.57], [-6.08, 3.08, 41.07], [-3.84, 1.38, 41.06], [-1.49, 2.23, 40.43], [-3.66, 3.87, 40.14], [-2.79, 0.59, 38.66], [-4.95, 2.23, 38.44], [-4.72, 4.67, 37.74], [-2.59, 3.07, 37.74], [-6.05, 3.07, 36.25], [-3.86, 1.4, 36.25], [-1.48, 2.23, 35.56], [-3.65, 3.86, 35.37], [-2.84, 0.53, 33.79], [-4.95, 2.23, 33.65], [-4.57, 4.55, 32.92], [-2.53, 3.03, 33.01], [-6.0, 2.98, 31.39], [-3.91, 1.43, 31.43], [-1.52, 2.21, 30.86], [-3.59, 3.83, 30.3]], "largest_force_eV_per_A": 0.017}, "notes_on_the_results": {"warnings": ["The slab of RbDyO₂ carries a field, by which its levels are put 0.31 eV lower at the interface than in its middle. The values are less sure for that.", "Alone, the slab of RbDyO₂ has states deep in its gap, as a face that isn't fully reconstructed does. Its bare levels, the dipole and the work may therefore be far from a real surface's, and so may the line-up where the crystals hardly bond."]}, "run_times": ["structure search with the learned potential PET-MAD and D3 (104 atoms): 195 s on 16 vCPUs (AMD EPYC).", "r²SCAN+rVV10 potentials and edges of a bulk crystal in our DFT code (4 atoms): 6 s on 16 vCPUs (AMD EPYC).", "HSE06 band edges of a bulk crystal in our DFT code (4 atoms): 16 s on 16 vCPUs (AMD EPYC).", "r²SCAN+rVV10 relaxation of a slab in our DFT code (104 atoms): 4,321 s on 16 vCPUs (Intel Xeon).", "r²SCAN+rVV10 single point of a slab in our DFT code (104 atoms): 9,827 s on 16 vCPUs (Intel Xeon).", "r²SCAN+rVV10 relaxation of a slab in our DFT code, 2 runs (48 to 56 atoms): 92 to 123 s each on 16 vCPUs (AMD EPYC).", "r²SCAN+rVV10 single point of a slab in our DFT code, 2 runs (48 to 56 atoms): 83 to 90 s each on 16 vCPUs (AMD EPYC)."]}